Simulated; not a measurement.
{"capacitor": "A film of polar (Pca2₁) Hf₀.₅Zr₀.₅O₂ (001), 8 cation planes thick, at the polar bulk's lattice, between Ta-ended TaC(111) electrodes, polarised upwards, with one O moved from the film's outermost layer into the electrode at the top face", "model": "It's a periodic stack at 0 K, which starts as one domain with abrupt, coherent interfaces, though the search may move their outermost anions. One slab of the electrode joins the film's top to the next image's bottom, which shorts the capacitor. The cell's area is 79.2 Å², each plane has 6 of the film's cations, and the electrodes are strained onto it. The alloy is one ordered arrangement, with the same composition in every layer, so its gap can differ from a random alloy's. Unless a change is named, the film starts stoichiometric, with each face ending in half of a plane of O, one for each outermost cation. Polarisation is counted from the cubic fluorite's, with every O kept between its two planes of cations.", "method": "Plane-wave PAW DFT in VASP 6.6.1 at 520 eV, with 2 irreducible k-points, Gaussian smearing of 0.15 eV and no spin. For each face the learned potential PET-MAD proposed structures, from a basin-hopping search of the registry and the outermost atoms' places, at one orientation of the electrode. Where it found several low ones, they were ranked by three DFT steps each, in a film of 6 cation planes whose middle was held as in the bulk. The whole stack's atoms and its third cell vector were then relaxed in r²SCAN+rVV10, with PET-MAD proposing the steps. Every other method is a single point on that structure. In that relaxed stack PET-MAD tried 18 anions to take, 24 places for the atom and 99 starts in which it takes the site of one of the electrode's own non-metal atoms, which goes to the face. After three DFT steps its best starts had 0.52 eV, 1.49 eV and 0.00 eV over the one that was relaxed in r²SCAN+rVV10, as a neutral cell. The defect repeats every 79 Å² (1.3×10¹⁴ cm⁻²), with its nearest image 5.2 Å away. A defect can trade electrons with the electrodes, and a charged one is then a sheet of charge, which can cost more than a dilute one would. No atom enters or leaves the cell. Where atoms took each other's sites, the defect is given where it ended. The emptied site is carried with the cation planes beside it. The bands' shifts are those of the electrostatic potential at the cations. A barrier is the distance from the Fermi level to the film's band edge, extrapolated to its outermost cations along the straight line of the electrostatic potential at its middle's atoms, whose slope is the field. In a polar (001) fluorite that line is fitted with a tail from each face, which falls to 31% a plane, so its field is the one that the middle would have without the faces' distortions. r²SCAN+rVV10's edges are those of a crystal that repeats the film's middle, on a Γ-centred mesh and without spin–orbit coupling. A layer's offset is null where it lacks a fifth or more of the bulk's anions. The outermost layer has the O on both sides of the outermost cations.", "known_errors": "Against measurements of which electrode takes more oxygen from Hf₀.₅Zr₀.₅O₂, three of four pairs are in the right order, which just misses our mark. TiN rightly comes before RuO₂, Mo and Pt, but W wrongly comes after Pt, by 0.3 eV (9%). Faces of nearly the same energy can have very different barriers, and the search can miss a lower one. Between HfO₂, Hf₀.₅Zr₀.₅O₂ and ZrO₂ on one electrode, beyond the usual shift between those films, 30% of the barriers differed by over 0.25 eV (14% of their mean), and the worst by 2.5 eV, which can reverse the change on switching. So such a difference may come from the face that was found, and not from the film or electrode.", "numerical_checks": "The relaxation took 12 DFT points, and left a largest force of 0.026 eV/Å. A single point with spin ended with moments of up to 0.18 µB, on Ta, and an energy 0.045 eV a cell lower.", "doubts": ["Some of these results are doubtful; see the notes after them."], "the_film's_bulk": {"lattice": "stress-free", "atoms_in_its_cell": 12, "that_cell's_r²SCAN+rVV10_edges_A": [5.245, 5.035, 5.057], "angles_deg": [90.0, 90.0, 90.0], "gaps_eV": {"r²SCAN+rVV10": 4.59, "PBEsol": 4.03, "LDA": 3.97, "RPBE": 4.14, "TASK": 5.33, "HSE06": 5.75}, "the_polar_phase's_r²SCAN+rVV10_polarisation_across_the_film_uC_per_cm2": 54.7, "its_PBEsol_optical_permittivity": 5.22}, "the_electrodes": {"crystal": "rock-salt TaC", "face": "Ta-ended TaC(111)", "r²SCAN+rVV10_bulk_a_b_c_A": [4.454, 4.454, 4.454], "principal_strains_to_fit_the_film_percent": [-3.8, -4.1], "atomic_planes": 7, "atoms_in_its_first_plane": {"Ta": 10}}, "an_exchange_of_atoms": "The moved O has taken the site of one of the electrode's C, which ended 1.3 Å from the emptied site, at a height of 18.6 Å. So the energy is that of this exchange, which can be several eV under that of a vacancy and an interstitial.", "energy_to_make_it_eV": {"r²SCAN+rVV10": 2.28, "PBEsol": 2.31, "LDA": 2.3, "RPBE": 2.29, "the_methods_agree_in_sign": "yes", "PBEsol_on_a_finer_k-mesh": 2.3, "r²SCAN+rVV10_with_spin": 2.27}, "without_the_defect": {"outcome": "It stays polar, with 111% of the bulk's polarisation across its middle.", "r²SCAN+rVV10_barriers_at_the_bottom_and_top_eV": {"for_electrons": [1.03, 1.79], "for_holes": [3.6, 2.84]}, "r²SCAN+rVV10_upward_field_MV_per_cm": 4.3}, "r²SCAN+rVV10_surroundings": {"the_emptied_site": {"height_above_the_bottom_cation_plane_A": 18.16, "its_nearest_atoms_before_A": "Zr 1.98; Hf 2.02; Ta 2.09; O 2.61; O 2.66; O 2.69", "and_after_A": "C 1.29; Zr 1.64; Hf 1.96; Ta 2.04; O 2.17; O 2.26; O 2.95"}, "the_moved_or_added_atom": {"height_above_the_bottom_cation_plane_A": 21.44, "its_nearest_atoms_A": "Ta 2.21; Ta 2.22; Ta 2.26; Ta 2.28; Ta 2.32; Ta 2.36; C 2.92; C 2.93", "Bader_charge_e": -1.41, "depth_past_the_electrode's_first_plane_of_metal_A": 1.26}, "electrons_that_the_electrode's_own_atoms_gain_at_the_bottom_and_top_by_Bader": [0.15, -0.45], "cation_planes_from_the_bottom": {"height_A": [0.0, 2.49, 5.03, 7.55, 10.08, 12.6, 15.12, 17.58], "cations'_offset_above_their_layer's_anions_A": [null, 0.28, 0.3, 0.3, 0.31, 0.31, 0.31, null], "that_offset_in_the_bulk_A": [0.29, 0.29, 0.29, 0.29, 0.29, 0.29, 0.29, 0.29], "states_at_the_Fermi_level_per_eV_and_cation": [0.2, 0.014, 0.00097, 9.4e-05, 7.3e-05, 0.0011, 0.015, 0.17], "cations'_mean_Bader_charge_e": [2.33, 2.66, 2.67, 2.67, 2.67, 2.67, 2.66, 2.17], "that_offset_without_the_defect_A": [null, 0.3, 0.31, 0.32, 0.32, 0.33, 0.32, null], "the_defect's_shift_of_the_bands_against_the_Fermi_level_eV": [-0.01, -0.07, -0.12, -0.17, -0.23, -0.28, -0.28, -0.27]}}, "r²SCAN+rVV10_structure": {"formula": "O96Hf24Zr24Ta40C30", "cell_A": [[5.245, 0.0, 0.0], [0.005, 15.105, 0.0], [2.203, 2.649, 30.964]], "only_these_atoms_are_printed": "those within 4.5 Å of the defect", "the_emptied_site_x_y_z_A": [1.5, 11.3, 18.16], "atoms_x_y_z_A": "Zr 2.39 12.69 15.10; Hf 5.05 9.84 15.14; O 3.60 11.14 15.82; O 0.99 11.32 16.06; O 1.10 13.95 16.29; O 3.87 13.61 16.40; O 3.91 8.67 16.49; O 1.34 8.87 16.50; Zr 2.61 10.32 17.46; Hf 0.12 12.54 17.54; Hf 0.06 7.55 17.57; Zr 2.52 14.81 17.59; O 4.24 0.66 18.02; C 2.11 12.36 18.57; O 4.58 10.82 18.60; Ta 3.82 12.35 20.02; Ta 4.07 0.31 20.06; Ta 1.30 10.88 20.15; Ta 1.45 1.74 20.15; Ta 1.36 13.82 20.16; Ta 4.00 9.39 20.19; Ta 1.36 7.83 20.23; C 4.83 10.92 21.42; C 2.25 9.36 21.43; O 4.79 13.85 21.44; C 2.28 0.25 21.45; C 4.92 1.76 21.46; C 2.19 12.37 21.47; Ta 3.12 10.87 22.74; Ta 3.15 1.77 22.76; Ta 3.02 13.87 22.85; Ta 0.53 0.35 22.86; Ta 0.50 12.29 22.87; C 1.36 10.84 24.09; C 3.99 12.38 24.10; C 1.36 13.91 24.12; C 3.99 0.29 24.13; C 1.37 1.79 24.15; Ta 4.90 13.88 25.42"}, "notes_on_the_results": {"doubts": ["Atoms near the defect ended up to 4.1 Å from their sites, so the energy includes their moving, and it may be spread over several sites."]}, "run_times": ["r²SCAN+rVV10 relaxation of the film's bulk crystal in VASP (12 atoms): 974 s on 32 vCPUs (AMD EPYC).", "r²SCAN+rVV10, PBEsol, LDA, RPBE, TASK band edges of the film's bulk crystal in VASP (12 atoms): 110 s on 32 vCPUs (AMD EPYC).", "HSE06 band edges of the film's bulk crystal in VASP (12 atoms): 2,856 s on 32 vCPUs (AMD EPYC).", "r²SCAN+rVV10 Berry phases and PBEsol optical permittivity of the film's bulk crystal in VASP (12 atoms): 1,084 s on 32 vCPUs (AMD EPYC).", "r²SCAN+rVV10 relaxation of an electrode's bulk crystal in VASP (8 atoms): 668 s on 16 vCPUs (AMD EPYC).", "search for an interface's structure with the learned potential PET-MAD, 2 runs (142 atoms): 643 to 833 s each on 32 vCPUs (AMD EPYC, Intel Xeon).", "first relaxation of a capacitor with the learned potential PET-MAD, 8 runs (178 to 214 atoms): 16 to 41 s each on 8 vCPUs (AMD EPYC).", "r²SCAN+rVV10 relaxation of a capacitor in VASP, with steps from PET-MAD, 14 runs (178 to 214 atoms): 1,718 to 9,070 s each on 32 vCPUs (AMD EPYC, Intel Xeon).", "search for a defect's site with the learned potential PET-MAD, 2 runs (214 atoms): 335 to 643 s each on 32 vCPUs (AMD EPYC, Intel Xeon).", "r²SCAN+rVV10 single point of a capacitor in VASP, with Bader charges by critic2, 2 runs (214 atoms): 1,371 to 1,840 s each on 32 vCPUs (AMD EPYC).", "PBEsol, LDA, RPBE single points of a capacitor in VASP, 2 runs (214 atoms): 958 to 2,057 s each on 32 vCPUs (AMD EPYC).", "PBEsol single point of a capacitor in VASP, 2 runs (214 atoms): 1,110 to 1,639 s each on 32 vCPUs (AMD EPYC).", "r²SCAN+rVV10 single point of a capacitor with spin in VASP, 2 runs (214 atoms): 4,119 to 5,502 s each on 32 vCPUs (AMD EPYC, Intel Xeon).", "TASK single point of a capacitor in VASP (214 atoms): 1,449 s on 32 vCPUs (Intel Xeon).", "r²SCAN+rVV10 band edges and Berry phase of a crystal that repeats the film's middle in VASP (12 atoms): 99 s on 32 vCPUs (AMD EPYC)."]}